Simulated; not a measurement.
{"series": "OH replaced by X (2.2 per nm², or 1/3 for each (1×1) cell of the unreconstructed face), on AlN(10-10), with one OH on each top Al and one H on each top N", "what_changes": "the halogen X", "about": "These values are gathered from the members' own records, and the series may have further members that aren't given here. A pair of members is compared in the methods that have both. The methods disagree on it if two put it in opposite orders, each by more than any stated margin, and it's otherwise too close to tell if one is within that margin. Signs are counted likewise. A percentage is null where the mean size is within the margin. Agreement between methods doesn't show that they're right.", "quantities": [{"quantity": "the mean energy of OH(surface) + HX(g) → X(surface) + H₂O(g), in eV", "methods_and_checks": ["r²SCAN+rVV10, on the lowest structures that a search on learned potentials and DFT's relaxations found. A mean or a change counts from the starting surface. RPBE, rev-vdW-DF2 and HSE06 are single points on the r²SCAN+rVV10 structures and lattice, and of those only rev-vdW-DF2 has dispersion. The cell keeps the untreated lattice, so a modified layer can be strained. Energies have no zero-point, thermal or spin–orbit terms, and none is a barrier. These values haven't been checked against measurements. "], "members": [{"member": "F", "note": "The added atoms lie on the surface, and break none of its back bonds. Its own record lists a doubt.", "r²SCAN+rVV10": -0.46, "RPBE": -0.53, "rev-vdW-DF2": -0.42, "HSE06": -0.48}, {"member": "Cl", "note": "The added atoms lie on the surface, and break none of its back bonds. Its own record lists a doubt.", "r²SCAN+rVV10": -0.17, "RPBE": -0.09, "rev-vdW-DF2": -0.14, "HSE06": -0.15}, {"member": "Br", "note": "The added atoms lie on the surface, and break none of its back bonds. Its own record lists a doubt.", "r²SCAN+rVV10": -0.14, "RPBE": -0.01, "rev-vdW-DF2": -0.11, "HSE06": -0.11}], "agreement": {"margin": 0.03, "all methods": {"on_each_member's_sign": {"agree": 2, "disagree": 0, "too_close_to_tell": 1}, "on_each_pair's_order": {"agree": 2, "disagree": 0, "too_close_to_tell": 1}}, "RPBE against r²SCAN+rVV10": {"on_each_member's_sign": {"agree": 2, "disagree": 0, "too_close_to_tell": 1}, "on_each_pair's_order": {"agree": 2, "disagree": 0, "too_close_to_tell": 1}, "mean_difference": 0.0467, "mean_absolute_difference_as_percent_of_the_mean_size": 36.4, "mean_absolute_difference_in_changes_between_members_as_percent_of_their_mean_size": 62.5}, "rev-vdW-DF2 against r²SCAN+rVV10": {"on_each_member's_sign": {"agree": 3, "disagree": 0}, "on_each_pair's_order": {"agree": 2, "disagree": 0, "too_close_to_tell": 1}, "mean_difference": 0.0333, "mean_absolute_difference_as_percent_of_the_mean_size": 13.0, "mean_absolute_difference_in_changes_between_members_as_percent_of_their_mean_size": 3.1}, "HSE06 against r²SCAN+rVV10": {"on_each_member's_sign": {"agree": 3, "disagree": 0}, "on_each_pair's_order": {"agree": 2, "disagree": 0, "too_close_to_tell": 1}, "mean_difference": 0.01, "mean_absolute_difference_as_percent_of_the_mean_size": 9.1, "mean_absolute_difference_in_changes_between_members_as_percent_of_their_mean_size": 15.6}}}, {"quantity": "the rise of the vacuum level over the slab's inside, in eV", "methods_and_checks": ["r²SCAN+rVV10, on the lowest structures that a search on learned potentials and DFT's relaxations found. A mean or a change counts from the starting surface. RPBE, rev-vdW-DF2 and HSE06 are single points on the r²SCAN+rVV10 structures and lattice, and of those only rev-vdW-DF2 has dispersion. The cell keeps the untreated lattice, so a modified layer can be strained. Energies have no zero-point, thermal or spin–orbit terms, and none is a barrier. These values haven't been checked against measurements. "], "members": [{"member": "F", "note": "Its own record lists a doubt.", "r²SCAN+rVV10": 0.47, "RPBE": 0.46, "rev-vdW-DF2": 0.46, "HSE06": 0.49}, {"member": "Cl", "note": "Its own record lists a doubt.", "r²SCAN+rVV10": 0.62, "RPBE": 0.59, "rev-vdW-DF2": 0.59, "HSE06": 0.62}, {"member": "Br", "note": "Its own record lists a doubt.", "r²SCAN+rVV10": 0.65, "RPBE": 0.61, "rev-vdW-DF2": 0.6, "HSE06": 0.65}], "agreement": {"margin": 0.03, "all methods": {"on_each_member's_sign": {"agree": 3, "disagree": 0}, "on_each_pair's_order": {"agree": 2, "disagree": 0, "too_close_to_tell": 1}}, "RPBE against r²SCAN+rVV10": {"on_each_member's_sign": {"agree": 3, "disagree": 0}, "on_each_pair's_order": {"agree": 2, "disagree": 0, "too_close_to_tell": 1}, "mean_difference": -0.0267, "mean_absolute_difference_as_percent_of_the_mean_size": 4.6, "mean_absolute_difference_in_changes_between_members_as_percent_of_their_mean_size": 16.7}, "rev-vdW-DF2 against r²SCAN+rVV10": {"on_each_member's_sign": {"agree": 3, "disagree": 0}, "on_each_pair's_order": {"agree": 2, "disagree": 0, "too_close_to_tell": 1}, "mean_difference": -0.03, "mean_absolute_difference_as_percent_of_the_mean_size": 5.2, "mean_absolute_difference_in_changes_between_members_as_percent_of_their_mean_size": 22.2}, "HSE06 against r²SCAN+rVV10": {"on_each_member's_sign": {"agree": 3, "disagree": 0}, "on_each_pair's_order": {"agree": 2, "disagree": 0, "too_close_to_tell": 1}, "mean_difference": 0.00667, "mean_absolute_difference_as_percent_of_the_mean_size": 1.1, "mean_absolute_difference_in_changes_between_members_as_percent_of_their_mean_size": 11.1}}}]}